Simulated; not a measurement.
{"material": "P4₂/mnm SnO₂(101) on P-31m BaSb₂O₆(11-20)", "family": "junctions of semiconductors and insulators", "design": {"substrate": "BaSb2O6", "film": "SnO2", "fit": 1}, "method": "One abrupt interface between two stoichiometric slabs in vacuum, at 0 K, with the film strained to the substrate. Indices are on the axes of each space group's standard setting. Each crystal was relaxed beforehand in r²SCAN+rVV10 in VASP. The learned potential PET-MAD ranked its faces and endings, and with D3 chose the arrangement, and but for magnetic metals and some other magnets set the film's thinning and inner displacements and each slab's far face, which DFT holds as they are. r²SCAN+rVV10 in our DFT code (PAW, 480 eV, dipole correction) relaxed up to 6 Å on each side of the interface, and the same atoms of each slab alone, for up to three pairs of endings. The values are those of the pair with the highest work of separation less the cost of its two cuts, which is the potential's less what the bare slabs gain in DFT. Band edges are those of the unstrained bulk crystals in HSE06, plus any spin–orbit shift from r²SCAN in VASP, lined up by the atoms' potentials in each slab's middle, and followed to the interface along any field there.", "check_against_measurements": {"summary": "The valence offsets were compared with published measurements on 103 pairs, whatever face was measured, and the conduction offsets on 40, many of them derived from measured gaps. They were 0.91 and 0.93 eV off (root mean square). Half of the valence offsets were within 0.38 eV, but 19 missed by over 1 eV, and the worst by 3.9 eV. Sorted afterwards, those with a face that is said to be made neutral by a partly filled plane, or with a warning of a field, did no better than predicting no change, and those with a gap of over 6 eV were about 1.2 eV off. The work and the dipole are unchecked. About a fifth of the library was added after this comparison: most of its magnets, ordered alloys and semimetals, every crystal of over 24 atoms, and those with Pr, Nd or a noble gas.", "properties": {"valence offset": {"bar": "missed, with a mean error in a change of 0.92 eV, against a bar of 0.35 and 1.76 for predicting no change", "least_change_taken_as_resolved": "0.95 eV"}, "conduction offset": {"bar": "missed, with a mean error in a change of 0.70 eV, against a bar of 0.35 and 1.42 for predicting no change", "least_change_taken_as_resolved": "0.95 eV"}}}, "warnings": ["Nothing tests how far the two crystals would react in time, or whether this interface could be grown. Other faces, endings or oxygen contents can give very different values."], "substrate": {"formula": "BaSb2O6", "space_group": "P-31m", "lattice_lengths_A": [5.313, 5.313, 5.758], "face": "(11-20)", "cells_in_the_ending": 1, "outer_planes_before_relaxing": "O₂, O at 0.4 Å, BaSb₂ at 1.0 Å, O at 1.6 Å", "on_the_relaxed_bare_face": "each element's outermost atom lies at a depth of 0.0 Å for O, 1.0 Å for Ba and 1.1 Å for Sb", "hse06_gap_eV": 4.87, "r2scan_rvv10_gap_without_spin_orbit_coupling_eV": 3.77, "spin_orbit_coupling_included": true, "bare_ionisation_energy_eV": 8.59, "bare_electron_affinity_eV": 3.73}, "film": {"formula": "SnO2", "space_group": "P4_2/mnm", "lattice_lengths_A": [4.752, 4.752, 3.205], "face": "(101)", "cells_in_the_ending": 1, "outer_planes_before_relaxing": "O₂, Sn₂ at 0.8 Å, O₂ at 1.6 Å, O₂ at 2.7 Å", "on_the_relaxed_bare_face": "each element's outermost atom lies at a depth of 0.0 Å for O and 0.9 Å for Sn", "note": "The lattice lengths are the unstrained crystal's, and the bare levels the strained film's.", "hse06_gap_eV": 2.85, "r2scan_rvv10_gap_without_spin_orbit_coupling_eV": 1.75, "spin_orbit_coupling_included": true, "bare_ionisation_energy_eV": 8.76, "bare_electron_affinity_eV": 5.91}, "fit": "2 cells of SnO₂(101) on 1 of BaSb₂O₆(11-20), with [10-1] along [0001], in 53.0 Å² and 147 atoms; the film is strained by +0.5% and −3.2% in the plane and +1.3% along its normal", "values": {"valence_offset_eV": 1.14, "conduction_offset_eV": -0.88, "work_of_separation_J_per_m2": 1.38, "shortest_distance_across_A": 2.04, "interface_dipole_eV": 1.3, "alignment": "straddling (type I), with the lower conduction edge in SnO₂ and the higher valence edge in SnO₂"}, "standard_errors": {}, "definitions": {"valence_offset_eV": "The film's valence edge less the substrate's.", "conduction_offset_eV": "The film's conduction edge less the substrate's.", "work_of_separation_J_per_m2": "The energy to part the interface into two relaxed slabs, with the film still strained.", "shortest_distance_across_A": "The shortest distance between an atom of the substrate and one of the film.", "interface_dipole_eV": "How far joining raises the film's levels against the substrate's, from where a common vacuum level puts them."}, "search": ["the learned potential PET-MAD, with D3's dispersion, relaxed 32 placings, and has a work of separation of 1.34 J/m² for this one", "BaSb₂O₆ ends, before relaxing and in one cell of its face, in O₂, O at 0.4 Å, BaSb₂ at 1.0 Å, O at 1.6 Å", "SnO₂ ends, before relaxing and in one cell of its face, in O₂, Sn₂ at 0.8 Å, O₂ at 1.6 Å, O₂ at 2.7 Å"], "other_endings": [], "bonding": "shortest distance across 2.04 Å (Sn–O, the film's atom first); contacts within 1.17 times their covalent radii and 0.7 Å of both atoms' shortest: Sn–O 3.8 per nm² at 2.04–2.09 Å, O–Sb 1.9 per nm² at 2.08 Å, O–Ba 3.8 per nm² at 2.52–3.17 Å", "structure": {"cell_A": [[5.758, 0.0, 0.0], [0.0, 9.203, 0.0], [0.0, 0.0, 50.4]], "symbols": "O O O Ba Sb Sb O O O O O O Ba Sb Sb O O O O O O Ba Sb Sb O O O O O O Ba Sb Sb O O O O O O Ba Sb Sb O O O O O O Ba Sb Sb O O O O O O Ba Sb Sb O O O O O Sn Sn O O O O Sn Sn O O O O Sn Sn O O O O Sn Sn O O O O Sn Sn O O O O Sn Sn O O O O Sn Sn O O O O Sn Sn O O O O Sn Sn O O O O Sn Sn O O O O Sn Sn O O O O Sn Sn O O O O Sn Sn O O O O Sn Sn O O", "substrate_atoms": 63, "positions_from_the_learned_potential_A": [[3.98, 1.76, 6.66], [3.97, 7.44, 6.66], [4.52, 4.6, 7.48], [5.62, 9.2, 7.69], [3.29, 6.14, 7.79], [3.29, 3.06, 7.79], [2.01, 4.6, 7.86], [1.86, 7.27, 8.73], [1.86, 1.93, 8.73], [4.15, 6.41, 9.53], [4.15, 2.8, 9.54], [3.99, 0.0, 9.78], [0.18, 4.6, 10.21], [2.88, 1.54, 10.42], [2.88, 7.66, 10.42], [1.72, 9.2, 10.96], [1.75, 2.83, 11.44], [1.75, 6.38, 11.44], [4.0, 1.77, 12.06], [4.0, 7.43, 12.06], [4.0, 4.6, 12.47], [0.0, 9.2, 13.08], [2.88, 6.14, 13.08], [2.88, 3.07, 13.08], [1.76, 4.6, 13.7], [1.76, 7.43, 14.1], [1.76, 1.77, 14.1], [4.0, 6.37, 14.72], [4.0, 2.83, 14.72], [4.0, 9.2, 15.12], [0.0, 4.6, 15.74], [2.88, 1.53, 15.74], [2.88, 7.67, 15.74], [1.76, 9.2, 16.35], [1.76, 2.83, 16.76], [1.76, 6.37, 16.76], [4.0, 1.77, 17.37], [4.0, 7.43, 17.37], [4.0, 4.6, 17.78], [0.0, 9.2, 18.4], [2.88, 6.14, 18.4], [2.88, 3.07, 18.4], [1.76, 4.6, 19.01], [1.8, 7.47, 19.4], [1.81, 1.69, 19.35], [3.98, 6.34, 20.08], [3.98, 2.83, 20.06], [4.09, 9.15, 20.59], [5.7, 4.65, 21.19], [2.87, 1.48, 21.01], [2.85, 7.63, 21.1], [1.74, 9.19, 21.62], [1.54, 2.63, 21.96], [1.57, 6.54, 22.07], [3.87, 1.88, 22.72], [3.83, 7.36, 22.87], [3.79, 4.7, 23.09], [5.61, 9.14, 23.51], [2.53, 6.15, 23.84], [2.61, 3.22, 23.48], [1.28, 4.64, 23.69], [1.58, 7.5, 24.78], [2.28, 2.54, 25.19], [2.8, 2.89, 43.74], [5.68, 2.28, 43.74], [4.05, 1.61, 42.84], [1.17, 3.55, 42.84], [5.22, 4.62, 42.11], [2.34, 5.15, 42.11], [0.98, 2.84, 40.94], [3.86, 2.33, 40.95], [2.2, 1.4, 40.19], [5.07, 3.77, 40.19], [3.43, 4.64, 39.35], [0.55, 5.13, 39.35], [4.96, 2.84, 38.33], [2.09, 2.33, 38.33], [0.42, 1.43, 37.5], [3.3, 3.74, 37.5], [1.64, 4.63, 36.67], [4.52, 5.14, 36.67], [3.16, 2.84, 35.64], [0.29, 2.33, 35.64], [4.38, 1.43, 34.81], [1.5, 3.74, 34.81], [5.6, 4.63, 33.98], [2.72, 5.14, 33.98], [1.36, 2.84, 32.95], [4.24, 2.33, 32.95], [2.58, 1.43, 32.12], [5.46, 3.74, 32.12], [3.8, 4.63, 31.29], [0.92, 5.14, 31.29], [5.31, 2.8, 30.29], [2.45, 2.36, 30.27], [0.82, 1.44, 29.44], [3.68, 3.72, 29.43], [2.09, 4.72, 28.55], [4.92, 5.14, 28.7], [3.54, 2.89, 27.52], [0.58, 2.43, 27.67], [4.72, 1.33, 26.87], [1.79, 3.79, 26.72], [0.14, 4.61, 26.0], [3.14, 5.39, 25.67], [2.8, 7.49, 43.74], [5.68, 6.89, 43.74], [4.05, 6.21, 42.84], [1.17, 8.16, 42.84], [5.22, 0.02, 42.11], [2.34, 0.55, 42.11], [0.98, 7.44, 40.94], [3.86, 6.94, 40.95], [2.2, 6.0, 40.19], [5.07, 8.37, 40.19], [3.43, 0.04, 39.35], [0.55, 0.53, 39.35], [4.96, 7.44, 38.33], [2.09, 6.93, 38.33], [0.42, 6.04, 37.5], [3.3, 8.34, 37.5], [1.64, 0.03, 36.67], [4.52, 0.53, 36.67], [3.16, 7.44, 35.64], [0.29, 6.93, 35.64], [4.38, 6.04, 34.81], [1.5, 8.34, 34.81], [5.6, 0.03, 33.98], [2.72, 0.53, 33.98], [1.36, 7.44, 32.95], [4.24, 6.93, 32.95], [2.58, 6.04, 32.12], [5.46, 8.34, 32.12], [3.8, 0.03, 31.29], [0.92, 0.53, 31.29], [5.32, 7.42, 30.27], [2.43, 6.96, 30.29], [0.82, 6.08, 29.42], [3.67, 8.31, 29.43], [2.09, 0.09, 28.54], [4.92, 0.5, 28.69], [3.5, 7.35, 27.59], [0.63, 7.03, 27.55], [4.75, 5.94, 26.85], [1.92, 8.43, 26.63], [0.42, 0.37, 25.92], [3.48, 0.23, 25.79]], "relaxed_positions_A": [[3.98, 1.76, 6.66], [3.97, 7.44, 6.66], [4.52, 4.6, 7.48], [5.62, 9.2, 7.69], [3.29, 6.14, 7.79], [3.29, 3.06, 7.79], [2.01, 4.6, 7.86], [1.86, 7.27, 8.73], [1.86, 1.93, 8.73], [4.15, 6.41, 9.53], [4.15, 2.8, 9.54], [3.99, 0.0, 9.78], [0.18, 4.6, 10.21], [2.88, 1.54, 10.42], [2.88, 7.66, 10.42], [1.72, 9.2, 10.96], [1.75, 2.83, 11.44], [1.75, 6.38, 11.44], [4.0, 1.77, 12.06], [4.0, 7.43, 12.06], [4.0, 4.6, 12.47], [0.0, 9.2, 13.08], [2.88, 6.14, 13.08], [2.88, 3.07, 13.08], [1.76, 4.6, 13.7], [1.76, 7.43, 14.1], [1.76, 1.77, 14.1], [4.0, 6.37, 14.72], [4.0, 2.83, 14.72], [4.0, 9.2, 15.12], [0.0, 4.6, 15.74], [2.88, 1.53, 15.74], [2.88, 7.67, 15.74], [1.76, 9.2, 16.35], [1.76, 2.83, 16.76], [1.76, 6.37, 16.76], [4.0, 1.77, 17.37], [4.0, 7.43, 17.37], [4.0, 4.6, 17.78], [0.0, 9.2, 18.4], [2.88, 6.14, 18.4], [2.88, 3.07, 18.4], [1.76, 4.6, 19.01], [1.81, 7.47, 19.39], [1.81, 1.69, 19.34], [3.97, 6.34, 20.08], [3.98, 2.82, 20.05], [4.08, 9.15, 20.6], [5.7, 4.65, 21.18], [2.87, 1.47, 21.0], [2.85, 7.63, 21.1], [1.75, 9.19, 21.6], [1.54, 2.63, 21.94], [1.57, 6.54, 22.06], [3.86, 1.88, 22.71], [3.83, 7.36, 22.86], [3.78, 4.7, 23.08], [5.61, 9.15, 23.47], [2.52, 6.15, 23.82], [2.6, 3.22, 23.46], [1.28, 4.64, 23.68], [1.57, 7.49, 24.78], [2.31, 2.55, 25.18], [2.8, 2.89, 43.73], [5.67, 2.28, 43.73], [4.05, 1.61, 42.83], [1.17, 3.55, 42.83], [5.21, 4.62, 42.1], [2.33, 5.15, 42.1], [0.98, 2.84, 40.93], [3.85, 2.33, 40.94], [2.19, 1.4, 40.18], [5.07, 3.77, 40.18], [3.42, 4.64, 39.34], [0.54, 5.13, 39.34], [4.96, 2.84, 38.32], [2.08, 2.33, 38.32], [0.42, 1.43, 37.49], [3.3, 3.74, 37.49], [1.64, 4.63, 36.66], [4.51, 5.14, 36.66], [3.16, 2.84, 35.62], [0.28, 2.33, 35.63], [4.38, 1.43, 34.8], [1.5, 3.74, 34.8], [5.6, 4.63, 33.97], [2.71, 5.14, 33.97], [1.36, 2.84, 32.93], [4.24, 2.33, 32.94], [2.58, 1.43, 32.11], [5.45, 3.74, 32.11], [3.8, 4.63, 31.28], [0.91, 5.14, 31.28], [5.32, 2.8, 30.27], [2.45, 2.36, 30.25], [0.82, 1.44, 29.43], [3.68, 3.72, 29.42], [2.09, 4.72, 28.54], [4.92, 5.14, 28.68], [3.55, 2.89, 27.51], [0.59, 2.42, 27.65], [4.71, 1.33, 26.86], [1.79, 3.8, 26.71], [0.14, 4.61, 25.99], [3.14, 5.4, 25.65], [2.8, 7.49, 43.73], [5.67, 6.89, 43.73], [4.05, 6.21, 42.83], [1.17, 8.16, 42.83], [5.21, 0.02, 42.1], [2.33, 0.55, 42.1], [0.98, 7.44, 40.93], [3.85, 6.94, 40.94], [2.19, 6.0, 40.18], [5.07, 8.37, 40.18], [3.42, 0.04, 39.34], [0.54, 0.53, 39.34], [4.96, 7.44, 38.32], [2.08, 6.93, 38.32], [0.42, 6.04, 37.49], [3.3, 8.34, 37.49], [1.64, 0.03, 36.66], [4.51, 0.53, 36.66], [3.16, 7.44, 35.62], [0.28, 6.93, 35.63], [4.38, 6.04, 34.8], [1.5, 8.34, 34.8], [5.6, 0.03, 33.97], [2.71, 0.53, 33.97], [1.36, 7.44, 32.93], [4.24, 6.93, 32.94], [2.58, 6.04, 32.11], [5.45, 8.34, 32.11], [3.8, 0.03, 31.28], [0.91, 0.53, 31.28], [5.32, 7.42, 30.26], [2.44, 6.96, 30.27], [0.82, 6.08, 29.41], [3.66, 8.31, 29.42], [2.08, 0.09, 28.54], [4.92, 0.5, 28.67], [3.5, 7.35, 27.58], [0.63, 7.03, 27.54], [4.75, 5.94, 26.84], [1.91, 8.42, 26.61], [0.41, 0.36, 25.9], [3.47, 0.23, 25.8]], "largest_force_eV_per_A": 0.029}, "run_times": ["structure search with the learned potential PET-MAD and D3 (147 atoms): 336 s on 16 vCPUs (Intel Xeon).", "r²SCAN+rVV10 potentials and edges of a bulk crystal in our DFT code, 2 runs (6 to 9 atoms): 5 to 6 s each on 16 vCPUs (AMD EPYC, Intel Xeon).", "HSE06 band edges of a bulk crystal in our DFT code, 2 runs (6 to 9 atoms): 5 to 8 s each on 16 vCPUs (AMD EPYC).", "r²SCAN+rVV10 relaxation of a slab in our DFT code, 3 runs (63 to 147 atoms): 48 to 310 s each on 16 vCPUs (AMD EPYC, Intel Xeon).", "r²SCAN+rVV10 single point of a slab in our DFT code, 3 runs (63 to 147 atoms): 39 to 114 s each on 16 vCPUs (Intel Xeon)."]}